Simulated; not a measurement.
{"property": "how strain changes a point defect's energies", "host": "4H-SiC", "formula": "SiC", "defect": "Mg on a site of Si paired with a vacancy of C", "symbol": "Mg_Si–v_C", "method": "Plane-wave PAW DFT, in a supercell of 400 sites with one k-point at Γ, Gaussian smearing of 0.01 eV and no symmetry, at 0 K and without vibrations, dispersion or spin–orbit coupling. Each charge starts from its own lowest site, structure and spin, which a search of many sites, rebonded shapes and random moves had found in r²SCAN and HSE06, without strain and with an older build. HSE06 relaxed the atoms to 0.005 eV/Å without strain, and to 0.01 at each strain of the series. DD-r²SCAN and r²SCAN each moved the atoms again, without strain. Each method has its own lattice and elastic constants, and its cutoff's middle is 390 eV in HSE06, 450 eV in DD-r²SCAN and 450 eV in r²SCAN. DD-r²SCAN is a dielectric-dependent global hybrid on r²SCAN, whose 15.1% of exact exchange is the inverse of r²SCAN's optical permittivity. G₀W₀ gives only the slope of the host's gap, on r²SCAN's orbitals and lattice and among 6×6×2 k-points. Each relaxed cell was searched for lower electronic states, with an open shell's net spin held. A strained one starts from the unstrained structure and magnetic order, so another form may come lower under strain. Dipoles come from the stress less the perfect supercell's, averaged over the defect's own symmetry. Charged formation energies have Kumagai and Oba's correction, with r²SCAN's static permittivity and its slope in the strain. Their dipoles take the band edge's own slope, in place of the program's estimated offset.", "known_error": "Against measurements, and as a share of their mean size, HSE06 missed the volumes of 12 dopants in Si, Ge, GaAs and diamond by 20% on average, the pressure shifts of 16 levels in Si, Ge, GaAs and InP by 19%, and the traceless dipoles of 6 defects in Si and diamond by 26%, with every clear sign right. Most of those levels' shifts are largely the band's own. No other host was checked, and so no oxide or nitride.", "definitions": "Strain and stress are positive in tension. The conventional cell's a lies along x and its b in the plane of x and y, and tensors are listed as xx, yy, zz, yz, xz and xy. The elastic dipole is minus the formation energy's slope in the strain, with the atoms' chemical potentials fixed. The relaxation volume is that energy's slope in the pressure, where 1 Å³ is 6.24 meV/GPa. It's the crystal's change of volume at a fixed number of sites. An atom's listed neighbours are only its nearest, and may leave out bonds that are over about a tenth longer. So these volumes and the series leave out the new site that a vacancy's atom may take elsewhere, which its formation volume and enthalpy would include. A charged defect's values depend on where its electrons go, and have the Fermi level tied to the valence band's top unless they name the conduction band. Where a strain splits either edge, dipoles and slopes take its mean, while the series takes the highest valence state and the lowest conduction one. Under biaxial strain the crystal is a film on the named plane with a free face, and under uniaxial stress a bar along the named direction with free sides, both by linear elasticity. Slopes are for the printed orientation under each equivalent plane or direction. The series takes at each sign the one that lowers the energy most, as if the defect could turn. Each charge is oriented and turned by itself, so the difference of two charges' printed slopes needn't be a level's. The values hold only for the printed form and its copies under the host's symmetry. Any form on an unlike site or along an unlike bond (basal instead of along c, or the reverse) wasn't strained, though it can lie close in energy and have slopes of the other sign.", "notes": ["By the search it can also take the charge -2, at which it wasn't strained."], "host_crystal": {"space_group": "P6_3mc", "a_b_c_Å": {"HSE06": [3.073, 3.073, 10.056], "DD-r²SCAN": [3.069, 3.069, 10.048], "r²SCAN": [3.078, 3.078, 10.077]}, "volume_per_atom_Å3": {"HSE06": 10.28, "DD-r²SCAN": 10.25, "r²SCAN": 10.33}, "bulk_modulus_GPa": {"HSE06": 233, "DD-r²SCAN": 235, "r²SCAN": 227}, "elastic_constants_in_HSE06_GPa": {"C11": 528, "C12": 115, "C13": 58, "C33": 577, "C44": 171, "C66": 207}, "band_gap_eV": {"HSE06": 3.15, "DD-r²SCAN": 3.51, "r²SCAN": 2.61}, "gap_under_pressure_meV_per_GPa": {"HSE06": 2.4, "DD-r²SCAN": 3.0, "r²SCAN": 2.2, "G₀W₀": 4.4}, "dipole_to_add_per_unit_charge_for_the_conduction_band_in_HSE06_eV": [-2.6, -2.6, 6.7, 0.0, 0.0, 0.0]}, "states": [{"charge": 1, "net_spin_μB": 1, "structure_in_HSE06": {"point_group_within_0.04_Å": "1", "in_words": "One Mg has 3 C at 2.08 to 2.20 Å, and lies 0.18 Å from a site of Si, which in the perfect crystal has 4 neighbours at a mean 1.89 Å. A site of C, which in the perfect crystal has 4 neighbours at a mean 1.88 Å, is empty, with 1 Mg at 1.70 Å and 3 Si at 1.97 to 2.04 Å from its middle. The largest moments, in μB, are 0.40 on C.", "nearest_atoms_Å": ["Mg -0.69 0.41 0.29", "Si 0.72 -2.26 0.37", "Si 2.32 0.51 0.37", "Si 0.71 -0.40 -2.33", "C -0.84 0.45 2.36", "C -0.85 2.38 -0.36", "C -2.57 -0.51 -0.37"]}, "Bader_charges_and_volumes_in_HSE06": "Mg +1.59 e and 5.8 Å³; the perfect host's C -2.87 e and 16.3 Å³; the perfect host's Si +2.87 e and 4.3 Å³", "elastic_dipole_eV": {"HSE06": [7.6, 4.7, 5.7, -2.4, -0.1, -2.4], "DD-r²SCAN": [7.8, 5.1, 5.8, -2.5, -0.1, -2.2], "r²SCAN": [7.5, 3.9, 6.7, -0.9, 1.5, -3.1]}, "relaxation_volume_Å3": {"HSE06": 4.1, "DD-r²SCAN": 4.2, "r²SCAN": 4.3}, "relaxation_volume_with_the_Fermi_level_at_the_conduction_band_Å3": {"HSE06": 4.5, "DD-r²SCAN": 4.7, "r²SCAN": 4.6}, "slopes_of_the_formation_energy": {"meV_per_%_of_biaxial_strain": {"(0 0 1)": {"HSE06": -112, "DD-r²SCAN": -118, "r²SCAN": -102}}, "meV_per_%_of_strain_under_uniaxial_stress": {"[1 0 0], [0 1 0]": {"HSE06": -61, "DD-r²SCAN": -63, "r²SCAN": -62}, "[1 1 0]": {"HSE06": -11, "DD-r²SCAN": -16, "r²SCAN": 2}}}}, {"charge": 0, "net_spin_μB": 0, "structure_in_HSE06": {"point_group_within_0.1_Å": "m", "in_words": "One Mg has 3 C at 2.08 to 2.09 Å, and lies on a site of Si, which in the perfect crystal has 4 neighbours at a mean 1.88 Å. A site of C, which in the perfect crystal has 4 neighbours at a mean 1.88 Å, is empty, with 1 Mg at 1.80 Å and 3 Si at 1.97 to 1.98 Å from its middle.", "nearest_atoms_Å": ["Mg 0.00 0.85 0.28", "Si -1.61 -1.79 0.36", "Si 1.61 -1.79 0.36", "Si 0.00 -0.86 -2.26", "C 1.69 1.88 -0.35", "C -1.69 1.88 -0.35", "C 0.00 0.90 2.38"]}, "Bader_charges_and_volumes_in_HSE06": "Mg +1.61 e and 5.5 Å³", "elastic_dipole_eV": {"HSE06": [7.3, 5.4, 5.6, 0.0, 0.0, 0.0], "DD-r²SCAN": [7.6, 5.6, 5.8, -0.1, 0.0, 0.0], "r²SCAN": [7.6, 5.1, 5.9, -0.2, 0.0, 0.0]}, "relaxation_volume_Å3": {"HSE06": 4.2, "DD-r²SCAN": 4.3, "r²SCAN": 4.4}, "slopes_of_the_formation_energy": {"meV_per_%_of_biaxial_strain": {"(0 0 1)": {"HSE06": -116, "DD-r²SCAN": -121, "r²SCAN": -117}}, "meV_per_%_of_strain_under_uniaxial_stress": {"[1 0 0]": {"HSE06": -57, "DD-r²SCAN": -60, "r²SCAN": -61}, "[1 1 0], [0 1 0]": {"HSE06": -40, "DD-r²SCAN": -42, "r²SCAN": -39}}}}, {"charge": -1, "net_spin_μB": 1, "structure_in_HSE06": {"point_group_within_0.04_Å": "m", "in_words": "One Mg has 3 C at 2.09 to 2.12 Å, and lies 0.16 Å from a site of Si, which in the perfect crystal has 4 neighbours at a mean 1.88 Å. A site of C, which in the perfect crystal has 4 neighbours at a mean 1.88 Å, is empty, with 1 Mg at 1.73 Å and 3 Si at 1.87 to 1.99 Å from its middle. The largest moments, in μB, are 0.32 on Si and 0.10 on Si.", "nearest_atoms_Å": ["Mg 0.00 0.82 0.27", "Si -1.48 -1.75 0.41", "Si 1.48 -1.75 0.41", "Si 0.00 -0.79 -2.25", "C -1.68 1.91 -0.34", "C 1.68 1.91 -0.34", "C 0.00 0.92 2.38"]}, "Bader_charges_and_volumes_in_HSE06": "Mg +1.62 e and 5.4 Å³", "elastic_dipole_eV": {"HSE06": [-1.5, 3.6, 16.6, -2.9, 0.0, 0.0], "DD-r²SCAN": [-1.2, 3.9, 17.1, -3.1, 0.0, 0.0], "r²SCAN": [-0.8, 3.3, 16.5, -3.0, 0.0, 0.0]}, "relaxation_volume_Å3": {"HSE06": 4.4, "DD-r²SCAN": 4.5, "r²SCAN": 4.5}, "relaxation_volume_with_the_Fermi_level_at_the_conduction_band_Å3": {"HSE06": 4.0, "DD-r²SCAN": 4.1, "r²SCAN": 4.1}, "slopes_of_the_formation_energy": {"meV_per_%_of_biaxial_strain": {"(0 0 1)": {"HSE06": 11, "DD-r²SCAN": 4, "r²SCAN": 5}}, "meV_per_%_of_strain_under_uniaxial_stress": {"[1 0 0]": {"HSE06": 35, "DD-r²SCAN": 32, "r²SCAN": 27}, "[1 1 0], [0 1 0]": {"HSE06": -11, "DD-r²SCAN": -14, "r²SCAN": -10}}}}], "levels": [{"transition": "(+1/0)", "notes": ["These charges' lowest forms are different centres, on unlike sites, along unlike axes or with their parts exchanged. So this level and its shifts hold only if the defect can move from one to the other."], "above_the_valence_band_eV": {"HSE06": 0.37, "DD-r²SCAN": 0.52, "r²SCAN": 0.13}, "growth_of_its_distance_from_the_valence_band_meV_per_GPa": {"HSE06": 0, "DD-r²SCAN": 0, "r²SCAN": 1}, "growth_of_its_distance_from_the_conduction_band_meV_per_GPa": {"HSE06": 2, "DD-r²SCAN": 3, "r²SCAN": 2}}, {"transition": "(0/-1)", "above_the_valence_band_eV": {"HSE06": 2.25, "DD-r²SCAN": 2.33, "r²SCAN": 1.81}, "growth_of_its_distance_from_the_valence_band_meV_per_GPa": {"HSE06": 1, "DD-r²SCAN": 1, "r²SCAN": 1}, "growth_of_its_distance_from_the_conduction_band_meV_per_GPa": {"HSE06": 1, "DD-r²SCAN": 2, "r²SCAN": 1}}], "agreement_of_the_methods": "Each of the defect's volumes and slopes has 3 methods. Of the 14 that aren't close to zero, they differ on the sign of 1 (the uniaxial slope for the charge +1 on [1 1 0]), and their range is a median 6% of the largest size.", "series_in_HSE06": {"hydrostatic_pressure": {"volume_change_%": [-1.5, 0.0, 1.5], "pressure_GPa": [3.6, 0.0, -3.38], "band_gap_eV": [3.154, 3.146, 3.137], "charge_+1": {"change_in_formation_energy_meV": [85, 0, -95], "the_same_at_the_conduction_band_meV": [93, 0, -104], "mean_distance_from_Mg_to_its_3_nearest_C_Å": [2.108, 2.121, 2.132], "mean_distance_from_an_empty_site_of_C_to_its_neighbours_Å": [1.904, 1.924, 1.944]}, "charge_0": {"change_in_formation_energy_meV": [86, 0, -96], "mean_distance_from_Mg_to_its_3_nearest_C_Å": [2.07, 2.081, 2.092], "mean_distance_from_an_empty_site_of_C_to_its_neighbours_Å": [1.907, 1.927, 1.947]}, "charge_-1": {"change_in_formation_energy_meV": [89, 0, -100], "mean_distance_from_Mg_to_its_3_nearest_C_Å": [2.087, 2.099, 2.11], "mean_distance_from_an_empty_site_of_C_to_its_neighbours_Å": [1.845, 1.864, 1.883]}, "(+1/0)_between_different_centres_above_the_valence_band_eV": [0.376, 0.375, 0.374], "(0/-1)_above_the_valence_band_eV": [2.249, 2.246, 2.242]}, "biaxial_strain_on_(0 0 1)": {"strain_%": [-2.0, -1.0, 0.0, 1.0, 2.0], "stress_GPa": [-13.71, -6.58, 0.0, 6.06, 11.62], "volume_change_per_unit_strain": 1.8, "band_gap_eV": [2.986, 3.073, 3.146, 3.145, 3.042], "rise_of_the_valence_top_beyond_its_mean_slope_meV": [14, 3, 0, 62, 158], "charge_+1": {"change_in_formation_energy_meV": [154, 95, 0, -70, -143], "the_same_at_the_conduction_band_meV": [-6, 22, 0, -71, -247], "mean_distance_from_Mg_to_its_3_nearest_C_Å": [2.09, 2.105, 2.121, 2.135, 2.147], "mean_distance_from_an_empty_site_of_C_to_its_neighbours_Å": [1.885, 1.904, 1.924, 1.945, 1.967]}, "charge_0": {"change_in_formation_energy_meV": [166, 100, 0, -131, -292], "mean_distance_from_Mg_to_its_3_nearest_C_Å": [2.057, 2.069, 2.081, 2.093, 2.105], "mean_distance_from_an_empty_site_of_C_to_its_neighbours_Å": [1.885, 1.905, 1.927, 1.951, 1.973]}, "charge_-1": {"change_in_formation_energy_meV": [-113, -34, 0, -69, -208], "mean_distance_from_Mg_to_its_3_nearest_C_Å": [2.071, 2.085, 2.099, 2.112, 2.125], "mean_distance_from_an_empty_site_of_C_to_its_neighbours_Å": [1.823, 1.843, 1.864, 1.886, 1.91]}, "(+1/0)_between_different_centres_above_the_valence_band_eV": [0.387, 0.379, 0.375, 0.314, 0.226], "(0/-1)_above_the_valence_band_eV": [1.967, 2.112, 2.246, 2.308, 2.33]}, "uniaxial_stress_along_[1 0 0]_unless_another_is_named": {"strain_%": [-1.0, 0.0, 1.0], "stress_GPa": [-5.12, 0.0, 4.87], "volume_change_per_unit_strain": 0.71, "band_gap_eV": [3.04, 3.146, 3.068], "rise_of_the_valence_top_beyond_its_mean_slope_meV": [55, 0, 50], "charge_+1": {"direction": ["[1 1 0]", null, "[1 0 0]"], "change_in_formation_energy_meV": [44, 0, -18], "the_same_at_the_conduction_band_meV": [-62, 0, -96], "mean_distance_from_Mg_to_its_3_nearest_C_Å": [2.111, 2.121, 2.125], "mean_distance_from_an_empty_site_of_C_to_its_neighbours_Å": [1.913, 1.924, 1.93]}, "charge_0": {"direction": ["[1 1 0]", null, "[1 0 0]"], "change_in_formation_energy_meV": [34, 0, -68], "mean_distance_from_Mg_to_its_3_nearest_C_Å": [2.078, 2.081, 2.089], "mean_distance_from_an_empty_site_of_C_to_its_neighbours_Å": [1.919, 1.927, 1.938]}, "charge_-1": {"direction": ["[1 0 0]", null, "[1 1 0]"], "change_in_formation_energy_meV": [-103, 0, -68], "mean_distance_from_Mg_to_its_3_nearest_C_Å": [2.091, 2.099, 2.103], "mean_distance_from_an_empty_site_of_C_to_its_neighbours_Å": [1.853, 1.864, 1.871]}, "(+1/0)_between_different_centres_above_the_valence_band_eV": [0.365, 0.375, 0.325], "(0/-1)_above_the_valence_band_eV": [2.109, 2.246, 2.246]}}, "run_times": ["HSE06 relaxation and search for lower states of the perfect supercell, in the DFT code (400 atoms): 36 s on one H200.", "HSE06 relaxation and search for lower states, in the DFT code, 3 runs (399 atoms): 35 to 37 s each on one H100.", "HSE06 relaxations and searches for lower states under strain of the perfect supercell, in the DFT code, 3 runs (400 atoms): 63 to 113 s each on one H200.", "HSE06 relaxations and searches for lower states under strain of the perfect supercell, in the DFT code (400 atoms): 61 s on one H100.", "HSE06 relaxations and searches for lower states under strain, in the DFT code, 3 runs (399 atoms): 203 to 247 s each on one H100.", "DD-r²SCAN relaxation and search for lower states of the perfect supercell, in the DFT code (400 atoms): 45 s on one H100.", "DD-r²SCAN relaxation and search for lower states, in the DFT code, 3 runs (399 atoms): 41 to 56 s each on one H100.", "r²SCAN relaxation and search for lower states of the perfect supercell, in the DFT code (400 atoms): 122 s on 16 vCPUs (AMD EPYC).", "r²SCAN relaxation and search for lower states, in the DFT code, 3 runs (399 atoms): 299 to 1,096 s each on 16 vCPUs (Intel Xeon)."]}